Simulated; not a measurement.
{"formula": "Ru3PtAl4", "space_group": "R-3m", "property": "orbital make-up of the electronic states", "method": {"name": "r²SCAN, with Löwdin's projections of the states", "program": "our DFT code", "known_error": "In our tests on 61 crystals, our DFT code and VASP agreed within 0.05 eV on a centre and 1 point on a share nine times in ten, but another choice of orbitals often changes a share by 10 to 60% of itself, and typically moves a centre by 0.1 eV, or by 0.3 for an early metal's d and 0.7 for a metal's p."}, "notes": ["Our DFT code projects the states on free atoms' orbitals, made orthogonal by Löwdin's method, and our own script averages over energy, so counts and shares are approximate.", "A shell's centre is the mean energy of the middle 80% of its filled states, over all its element's atoms, and its marks are the means around their 10% and 90% points. Its count includes its share of the bonds, so a formally empty shell has one too.", "Energies are from the Fermi level, and states are counted down to −12 eV, or −17 for Al 3p. A shell may have gaps between its marks, so its centre is a mean and needn't be a level. Weight in a distant band can pull a mark far out, and the centre too.", "Densities of states are of both spins, and are converged to about 5%, except beside narrow peaks and in dips. Those at the Fermi level are averaged over about 0.1 eV, so beside a steep edge they take in its tail.", "The rest of the states lies in shells that aren't named, such as most elements' outer s, or in no orbital, as between the atoms. Most metals' empty p shells aren't projected on, so their neighbours' counts and shares take in part of that weight.", "These states are calculated without spin–orbit coupling, which would split Pt 5d."], "caution": "The crystal's structure or ground state is in some doubt; see the notes after the results.", "structure": {"cell": {"a": 4.227, "c": 20.742}, "sites": [["Ru", "3a", 0, 0, 0], ["Ru", "6c", 0, 0, 0.2474], ["Pt", "3b", 0, 0, 0.5], ["Al", "6c", 0, 0, 0.1218], ["Al", "6c", 0, 0, 0.3719]], "relaxed_in": "r²SCAN", "starting_structure": "a guess, made by putting other elements into another crystal's structure, and relaxing or resizing it with learned potentials"}, "values": {"filled_shells": {"Ru 4d": {"electrons_per_atom": 7.7, "centre_eV": -2.14, "lower_mark_eV": -5.0, "upper_mark_eV": -0.6}, "Pt 5d": {"electrons_per_atom": 9.0, "centre_eV": -4.24, "lower_mark_eV": -6.3, "upper_mark_eV": -1.8}, "Al 3p": {"electrons_per_atom": 2.0, "centre_eV": -4.06, "lower_mark_eV": -7.7, "upper_mark_eV": -1.1}}, "states_at_the_fermi_level_per_eV_per_atom": 0.27, "mean_states_per_eV_per_atom_in_ranges_from_the_fermi_level": {"−1.5 to 0 eV": 0.97, "−0.3 to 0 eV": 0.4, "0 to 0.3 eV": 0.23, "0 to 1.5 eV": 0.16}, "shares_at_the_fermi_level_percent": {"Ru 4d": 63, "Al 3p": 23, "Pt 5d": 4, "the rest": 10}, "states_at_the_fermi_level_per_eV_per_atom_of_its_element": {"Ru 4d": 0.46, "Pt 5d": 0.083, "Al 3p": 0.12}}, "ground_state": {"method": "r²SCAN", "program": "our DFT code", "energy_above_hull_meV_per_atom": 0, "magnetic_order": "none"}, "notes_on_the_results": {"notes": ["Within 1.5 eV of the Fermi level the density of states, per eV and atom and averaged over about 0.1 eV, is highest (1.34) at −1.35 eV. It stays above half of that from −1.98 to −0.28 eV, which reaches beyond those 1.5 eV. Within 1.5 eV of the Fermi level it is lowest (0.097) at +1.10 eV.", "The remaining notes are on the crystal's structure and ground state.", "Learned potentials relaxed some other structures of this formula and put them higher, and DFT didn't calculate them, so one may still be lower."]}, "run_times": {"this_property": ["Our DFT code, r²SCAN single point with density of states (8 atoms, 10×10×10 k-mesh, 18×18×18 k-mesh for the density of states): 17 s on 16 vCPUs (AMD EPYC)."]}}